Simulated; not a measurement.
{"formula": "Ba2B12H12", "space_group": "Fm-3", "property": "orbital make-up of the electronic states", "method": {"name": "r²SCAN, with Löwdin's projections of the states", "program": "our DFT code", "known_error": "In our tests on 61 crystals, our DFT code and VASP agreed within 0.05 eV on a centre and 1 point on a share nine times in ten, but another choice of orbitals often changes a share by 10 to 60% of itself, and typically moves a centre by 0.1 eV, or by 0.3 for an early metal's d and 0.7 for a metal's p."}, "notes": ["Our DFT code projects the states on free atoms' orbitals, made orthogonal by Löwdin's method, and our own script averages over energy, so counts and shares are approximate.", "A shell's centre is the mean energy of the middle 80% of its filled states, over all its element's atoms, and its marks are the means around their 10% and 90% points. Its count includes its share of the bonds, so a formally empty shell has one too.", "Energies are from the Fermi level, and states are counted down to −12 eV, or −17 for Ba 5p and B 2p. A shell may have gaps between its marks, so its centre is a mean and needn't be a level. Weight in a distant band can pull a mark far out, and the centre too.", "Densities of states are of both spins, and are converged to about 5%, except beside narrow peaks and in dips. Those at the Fermi level are averaged over about 0.1 eV, so beside a steep edge they take in its tail.", "The rest of the states lies in shells that aren't named, such as most elements' outer s, or in no orbital, as between the atoms. Most metals' empty p shells aren't projected on, so their neighbours' counts and shares take in part of that weight.", "The empty d shell of Ba is projected on for the shares, and not for the counts.", "The d shell of Ba is wide enough to take in part of the neighbours' states, so its weight at the Fermi level can be too high.", "These states are calculated without spin–orbit coupling, which would split Ba 5p."], "caution": "The crystal's structure or ground state is in some doubt; see the notes after the results.", "structure": {"cell": {"a": 10.458}, "sites": [["Ba", "8c", 0.25, 0.25, 0.25], ["B", "48h", 0, 0.0851, 0.1377], ["H", "48h", 0, 0.1398, 0.2393]], "relaxed_in": "r²SCAN", "starting_structure": "a guess, made by putting other elements into another crystal's structure, and relaxing or resizing it with learned potentials"}, "values": {"filled_shells": {"Ba 5p": {"electrons_per_atom": 6.0, "centre_eV": -16.5, "lower_mark_eV": -16.7, "upper_mark_eV": -15.0}, "B 2p": {"electrons_per_atom": 2.4, "centre_eV": -8.27, "lower_mark_eV": -13.3, "upper_mark_eV": -6.3}, "H 1s": {"electrons_per_atom": 0.9, "centre_eV": -8.56, "lower_mark_eV": -11.2, "upper_mark_eV": -6.5}}, "states_at_the_fermi_level_per_eV_per_atom": 0.4, "mean_states_per_eV_per_atom_in_ranges_from_the_fermi_level": {"−1.5 to 0 eV": 0.052, "−0.3 to 0 eV": 0.23, "0 to 0.3 eV": 0.5, "0 to 1.5 eV": 0.4}, "shares_at_the_fermi_level_percent": {"Ba 5d": 48, "B 2p": 36, "H 1s": 4, "the rest": 12}, "states_at_the_fermi_level_per_eV_per_atom_of_its_element": {"Ba 5d": 2.5, "B 2p": 0.32, "H 1s": 0.033}}, "ground_state": {"method": "r²SCAN", "program": "our DFT code", "energy_above_hull_meV_per_atom": 120, "magnetic_order": "ferromagnetic"}, "notes_on_the_results": {"notes": ["Within 1.5 eV of the Fermi level the density of states, per eV and atom and averaged over about 0.1 eV, is highest (0.63) at +1.45 eV. Unaveraged, it is under 0.002, as in a gap or a very light band, from about −6.13 to −0.78 eV.", "The remaining notes are on the crystal's structure and ground state.", "DFT often gives a metal weak moments that the real one lacks, so this one's may not be real.", "The ground state's Fermi level lies about 0.8 eV above a gap of about 5.4 eV, with 2 electrons between them for every 26 atoms."]}, "run_times": {"this_property": ["Our DFT code, r²SCAN single point with density of states, 2 runs (26 atoms, 6×6×6 k-mesh, 11×11×11 k-mesh for the density of states, spin-polarised): 30 to 31 s each on 16 vCPUs (Intel Xeon).", "Of these, the runs added for the analysis of the shells (methods run: r²SCAN) used 8.3 vCPU-minutes.", "Of these, the runs added for the analysis of the Fermi level (methods run: r²SCAN) used 8.0 vCPU-minutes.", "A calculation may also rest on runs that weren't added for it."]}}